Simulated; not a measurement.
{"material": "amorphous Si₆₈Y₂₅Al₇ oxide", "family": "silicate, aluminate and oxynitride glasses", "design": {"Al": 7, "Mg": 0, "Sr": 0, "La": 0, "Y": 25, "Sc": 0, "Ta": 0, "Ti": 0, "nitrogen": 0}, "nominal_atomic_percent": {"Si": 23.94, "Y": 8.8, "Al": 2.46, "O": 64.79}, "method": "One small cell of this glass, which a learned potential quenched from the melt. r²SCAN in the DFT code relaxed the atoms without spin, in a cell whose volume the potential had set, and HSE06 was run on the result. A gap lies between a cell's highest filled and lowest empty levels at Γ, so tail and defect states count. The formation energy is from the elements' crystals and O₂ and N₂ molecules, with no correction. The quench is many orders of magnitude faster than any real melt's, and the glass has no hydrogen or pores, so a deposited film may be denser or lighter. This composition may crystallise or unmix when it is really melted.", "check_against_measurements": "None of these values has been checked against measurements.", "atoms_in_the_cell": {"Al": 2, "O": 53, "Si": 19, "Y": 8}, "shows_crystalline_order": false, "formation_energy_ev_per_atom": -3.161, "r2scan_gap_ev": 4.976, "hse06_gap_ev": 6.041, "relaxation": {"converged": true, "steps": 9, "energy_change_ev": -0.111, "largest_force_left_ev_per_angstrom": 0.011}, "structure_from_the_learned_potential": {"cubic_cell_side_angstrom": 10.558, "positions_angstrom": {"Al": [[0.297, 8.527, 1.479], [4.891, 6.107, 7.166]], "O": [[0.116, 0.974, 10.345], [5.306, 0.747, 8.454], [9.58, 3.135, 8.577], [3.818, 5.945, 8.538], [7.43, 1.517, 10.006], [0.787, 1.174, 5.425], [4.457, 3.638, 2.225], [9.743, 3.066, 1.239], [0.999, 2.447, 3.118], [9.047, 1.637, 3.211], [0.268, 0.275, 7.816], [0.718, 6.178, 5.022], [8.585, 6.227, 4.985], [6.718, 9.15, 1.427], [2.975, 6.577, 3.76], [9.308, 9.423, 1.834], [8.154, 7.039, 2.222], [5.089, 1.661, 0.58], [2.774, 2.975, 4.92], [6.552, 10.01, 6.32], [6.785, 3.727, 1.408], [6.519, 8.271, 9.602], [9.694, 5.218, 10.14], [5.003, 4.461, 6.509], [5.542, 6.353, 3.848], [6.794, 5.649, 9.627], [2.635, 7.702, 9.971], [9.372, 9.846, 5.824], [0.622, 7.635, 2.914], [7.629, 9.138, 3.879], [5.198, 6.88, 0.92], [2.309, 10.212, 9.362], [2.003, 8.681, 5.014], [6.489, 6.907, 7.356], [6.501, 3.795, 4.591], [5.819, 1.851, 6.128], [7.522, 3.693, 7.107], [6.24, 1.52, 2.934], [8.796, 7.133, 8.53], [1.786, 9.399, 1.228], [9.657, 4.335, 3.603], [9.97, 4.252, 6.2], [9.028, 1.737, 6.336], [4.173, 7.051, 5.935], [4.375, 9.346, 0.285], [4.381, 8.907, 4.05], [1.82, 2.232, 8.886], [2.428, 5.022, 10.415], [5.69, 3.309, 9.315], [0.924, 6.288, 8.61], [2.746, 0.489, 3.959], [10.4, 7.754, 0.004], [3.939, 10.402, 6.223]], "Si": [[5.816, 1.724, 9.67], [10.214, 0.531, 6.364], [2.775, 9.206, 10.546], [3.237, 9.793, 4.854], [1.85, 1.796, 4.379], [4.369, 7.313, 4.371], [9.098, 3.212, 7.063], [5.649, 2.546, 1.867], [5.65, 8.352, 0.461], [7.167, 6.995, 8.854], [10.018, 2.885, 2.847], [6.221, 3.456, 6.145], [2.413, 6.263, 9.335], [10.087, 6.631, 9.496], [9.909, 5.306, 4.971], [1.166, 0.778, 9.097], [1.526, 7.329, 4.17], [5.356, 0.404, 6.857], [7.945, 8.606, 2.371]], "Y": [[7.358, 5.316, 3.119], [7.917, 8.228, 5.888], [7.469, 0.751, 4.535], [7.923, 3.833, 9.952], [4.1, 4.412, 4.23], [4.778, 4.929, 0.088], [0.7, 3.528, 10.115], [8.909, 0.868, 0.939]]}}, "structure_relaxed_by_dft": {"cubic_cell_side_angstrom": 10.558, "positions_angstrom": {"Al": [[0.317, 8.521, 1.497], [4.907, 6.151, 7.183]], "O": [[0.2, 1.016, 10.317], [5.307, 0.733, 8.469], [9.582, 3.131, 8.559], [3.846, 6.006, 8.566], [7.426, 1.517, 10.032], [0.772, 1.123, 5.412], [4.419, 3.646, 2.239], [9.745, 3.042, 1.208], [0.944, 2.403, 3.109], [8.962, 1.66, 3.167], [0.301, 0.235, 7.821], [0.724, 6.157, 5.032], [8.589, 6.214, 4.994], [6.729, 9.163, 1.439], [2.984, 6.578, 3.795], [9.319, 9.428, 1.846], [8.138, 7.049, 2.231], [5.052, 1.722, 0.546], [2.714, 2.97, 4.9], [6.526, 10.034, 6.309], [6.751, 3.725, 1.418], [6.535, 8.263, 9.627], [9.7, 5.227, 10.166], [5.021, 4.511, 6.503], [5.54, 6.355, 3.868], [6.803, 5.647, 9.626], [2.621, 7.679, 10.065], [9.403, 9.771, 5.858], [0.614, 7.59, 2.922], [7.623, 9.156, 3.879], [5.221, 6.871, 0.937], [2.359, 10.209, 9.37], [1.996, 8.685, 5.001], [6.517, 6.941, 7.365], [6.472, 3.767, 4.58], [5.782, 1.879, 6.148], [7.544, 3.695, 7.066], [6.112, 1.504, 2.952], [8.811, 7.14, 8.545], [1.787, 9.421, 1.254], [9.641, 4.331, 3.578], [9.989, 4.195, 6.158], [9.025, 1.688, 6.35], [4.201, 7.123, 5.968], [4.383, 9.343, 0.31], [4.38, 8.913, 4.054], [1.866, 2.224, 8.808], [2.456, 4.999, 10.384], [5.751, 3.312, 9.26], [0.937, 6.289, 8.636], [2.744, 0.487, 3.941], [10.395, 7.779, 0.011], [3.915, 10.423, 6.222]], "Si": [[5.828, 1.743, 9.66], [10.214, 0.483, 6.379], [2.783, 9.209, 0.017], [3.232, 9.796, 4.847], [1.817, 1.77, 4.364], [4.375, 7.326, 4.389], [9.101, 3.175, 7.045], [5.601, 2.551, 1.869], [5.66, 8.352, 0.48], [7.189, 6.998, 8.865], [9.976, 2.874, 2.82], [6.216, 3.48, 6.15], [2.423, 6.277, 9.355], [10.101, 6.642, 9.513], [9.909, 5.286, 4.963], [1.232, 0.774, 9.06], [1.523, 7.321, 4.179], [5.332, 0.42, 6.867], [7.954, 8.617, 2.372]], "Y": [[7.348, 5.332, 3.132], [7.902, 8.25, 5.881], [7.391, 0.792, 4.493], [7.94, 3.837, 9.98], [4.068, 4.392, 4.238], [4.792, 4.939, 0.073], [0.739, 3.501, 10.055], [8.973, 0.835, 0.864]]}}, "run_times": ["a learned potential's quench at 7 K/ps in LAMMPS, 4 melts to a run, 4 runs (398 to 403 atoms): 3,030 to 3,310 s each on 4 vCPUs (AMD EPYC).", "a learned potential's quench of 6 small cells in LAMMPS (82 atoms): 284 s on 4 vCPUs (AMD EPYC).", "r²SCAN relaxation, 6 runs (77 to 82 atoms): 20 to 55 s each on 16 vCPUs (AMD EPYC, Intel Xeon).", "r²SCAN single point, 6 runs (77 to 82 atoms): 7 to 10 s each on 16 vCPUs (AMD EPYC, Intel Xeon).", "HSE06 single point, 6 runs (77 to 82 atoms): 11 to 27 s each on 16 vCPUs (AMD EPYC)."]}